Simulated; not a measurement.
{"series": "O replaced by 2 X (7.5 per nm²), on bare amorphous HfO₂", "what_changes": "the halogen X", "about": "These values are gathered from the members' own records, and the series may have further members that aren't given here. A pair of members is compared in the methods that have both. The methods disagree on it if two put it in opposite orders, each by more than any stated margin, and it's otherwise too close to tell if one is within that margin. Signs are counted likewise. A percentage is null where the mean size is within the margin. Agreement between methods doesn't show that they're right.", "quantities": [{"quantity": "the mean energy of O(surface) + 2 HX(g) → 2 X(surface) + H₂O(g), in eV", "methods_and_checks": ["r²SCAN+rVV10, on the lowest structures that a search on learned potentials and DFT's relaxations found. A mean or a change counts from the starting surface. RPBE, rev-vdW-DF2 and HSE06 are single points on the r²SCAN+rVV10 structures and lattice, and of those only rev-vdW-DF2 has dispersion. The cell keeps the untreated lattice, so a modified layer can be strained. Energies have no zero-point, thermal or spin–orbit terms, and none is a barrier. These values haven't been checked against measurements."], "members": [{"member": "F", "note": "Back bonds broken in the cell, besides those of the atoms that were exchanged: 1. Added atoms that lie beneath a neighbour: 5. Atoms other than H, N, O, S and halogens that lie over 1.2 Å from the starting places that they best match: 1 Hf (up to 1.5 Å). Its own record lists a doubt.", "r²SCAN+rVV10": -1.96, "RPBE": -1.42, "rev-vdW-DF2": -1.7, "HSE06": -1.69}, {"member": "Cl", "note": "Back bonds broken in the cell, besides those of the atoms that were exchanged: 5. Added atoms that lie beneath a neighbour: 4. Atoms other than H, N, O, S and halogens that lie over 1.2 Å from the starting places that they best match: 2 Hf (up to 6.4 Å; 2 lifted by over 1.5 Å, and at most 5.0). New bonds among the surface's own atoms: 3 Hf–O. Its own record lists a doubt.", "r²SCAN+rVV10": -1.04, "RPBE": -0.53, "rev-vdW-DF2": -0.9, "HSE06": -0.85}], "agreement": {"margin": 0.03, "all methods": {"on_each_member's_sign": {"agree": 2, "disagree": 0}, "on_each_pair's_order": {"agree": 1, "disagree": 0}}, "RPBE against r²SCAN+rVV10": {"on_each_member's_sign": {"agree": 2, "disagree": 0}, "on_each_pair's_order": {"agree": 1, "disagree": 0}, "mean_difference": 0.525, "mean_absolute_difference_as_percent_of_the_mean_size": 35.0, "mean_absolute_difference_in_changes_between_members_as_percent_of_their_mean_size": 3.3}, "rev-vdW-DF2 against r²SCAN+rVV10": {"on_each_member's_sign": {"agree": 2, "disagree": 0}, "on_each_pair's_order": {"agree": 1, "disagree": 0}, "mean_difference": 0.2, "mean_absolute_difference_as_percent_of_the_mean_size": 13.3, "mean_absolute_difference_in_changes_between_members_as_percent_of_their_mean_size": 13.0}, "HSE06 against r²SCAN+rVV10": {"on_each_member's_sign": {"agree": 2, "disagree": 0}, "on_each_pair's_order": {"agree": 1, "disagree": 0}, "mean_difference": 0.23, "mean_absolute_difference_as_percent_of_the_mean_size": 15.3, "mean_absolute_difference_in_changes_between_members_as_percent_of_their_mean_size": 8.7}}}, {"quantity": "the rise of the vacuum level over the slab's inside, in eV", "methods_and_checks": ["r²SCAN+rVV10, on the lowest structures that a search on learned potentials and DFT's relaxations found. A mean or a change counts from the starting surface. RPBE, rev-vdW-DF2 and HSE06 are single points on the r²SCAN+rVV10 structures and lattice, and of those only rev-vdW-DF2 has dispersion. The cell keeps the untreated lattice, so a modified layer can be strained. Energies have no zero-point, thermal or spin–orbit terms, and none is a barrier. These values haven't been checked against measurements. A rebuilt layer's shift of levels depends on the structure that its search ended in, which all the methods share. In 76 such layers a second search moved it by a mean 22% (0.24 eV) in r²SCAN+rVV10, and by up to 2 eV, with a change of sign. It moved 78 plain overlayers' shifts by a mean 4%, and seven of those by 0.05 to 0.5 eV."], "members": [{"member": "F", "note": "Its own record lists a doubt.", "r²SCAN+rVV10": 1.62, "RPBE": 1.57, "rev-vdW-DF2": 1.52, "HSE06": 1.74}, {"member": "Cl", "note": "Its own record lists a doubt.", "r²SCAN+rVV10": 2.04, "RPBE": 2.08, "rev-vdW-DF2": 1.92, "HSE06": 2.1}], "agreement": {"margin": 0.03, "all methods": {"on_each_member's_sign": {"agree": 2, "disagree": 0}, "on_each_pair's_order": {"agree": 1, "disagree": 0}}, "RPBE against r²SCAN+rVV10": {"on_each_member's_sign": {"agree": 2, "disagree": 0}, "on_each_pair's_order": {"agree": 1, "disagree": 0}, "mean_difference": -0.005, "mean_absolute_difference_as_percent_of_the_mean_size": 2.5, "mean_absolute_difference_in_changes_between_members_as_percent_of_their_mean_size": 21.4}, "rev-vdW-DF2 against r²SCAN+rVV10": {"on_each_member's_sign": {"agree": 2, "disagree": 0}, "on_each_pair's_order": {"agree": 1, "disagree": 0}, "mean_difference": -0.11, "mean_absolute_difference_as_percent_of_the_mean_size": 6.0, "mean_absolute_difference_in_changes_between_members_as_percent_of_their_mean_size": 4.8}, "HSE06 against r²SCAN+rVV10": {"on_each_member's_sign": {"agree": 2, "disagree": 0}, "on_each_pair's_order": {"agree": 1, "disagree": 0}, "mean_difference": 0.09, "mean_absolute_difference_as_percent_of_the_mean_size": 4.9, "mean_absolute_difference_in_changes_between_members_as_percent_of_their_mean_size": 14.3}}}, {"quantity": "the energy to take off HfX₄(g), in eV", "methods_and_checks": ["r²SCAN+rVV10. Each value is one local removal from the lowest structure that a search found, with ligands from within 5 Å. What stays behind was only relaxed, so a value is an upper bound, and can jump by several eV between members with the atom that was within reach and how well its hole heals. All the methods share those structures, so their agreement doesn't make such a jump a trend in etching. None has been checked against a measurement. RPBE, rev-vdW-DF2 and HSE06 are single points on the r²SCAN+rVV10 structures and lattice, and of those only rev-vdW-DF2 has dispersion. The cell keeps the untreated lattice, so a modified layer can be strained. Energies have no zero-point, thermal or spin–orbit terms, and none is a barrier."], "members": [{"member": "F", "note": "Bonds cut: 7 Hf–F. It had 4 of its 4 ligands, but by the net change it left 1 of those behind, and took 1 from other atoms. Its own record lists a doubt.", "r²SCAN+rVV10": 3.69, "RPBE": 0.57, "rev-vdW-DF2": 2.68, "HSE06": 2.28}, {"member": "Cl", "note": "Bonds cut: 4 Hf–Cl. It had 4 of its 4 ligands already. Its own record lists a doubt.", "r²SCAN+rVV10": 1.07, "RPBE": 0.0, "rev-vdW-DF2": 0.88, "HSE06": 0.5}], "agreement": {"margin": 0.03, "all methods": {"on_each_member's_sign": {"agree": 1, "disagree": 0, "too_close_to_tell": 1}, "on_each_pair's_order": {"agree": 1, "disagree": 0}}, "RPBE against r²SCAN+rVV10": {"on_each_member's_sign": {"agree": 1, "disagree": 0, "too_close_to_tell": 1}, "on_each_pair's_order": {"agree": 1, "disagree": 0}, "mean_difference": -2.1, "mean_absolute_difference_as_percent_of_the_mean_size": 88.0, "mean_absolute_difference_in_changes_between_members_as_percent_of_their_mean_size": 78.2}, "rev-vdW-DF2 against r²SCAN+rVV10": {"on_each_member's_sign": {"agree": 2, "disagree": 0}, "on_each_pair's_order": {"agree": 1, "disagree": 0}, "mean_difference": -0.6, "mean_absolute_difference_as_percent_of_the_mean_size": 25.2, "mean_absolute_difference_in_changes_between_members_as_percent_of_their_mean_size": 31.3}, "HSE06 against r²SCAN+rVV10": {"on_each_member's_sign": {"agree": 2, "disagree": 0}, "on_each_pair's_order": {"agree": 1, "disagree": 0}, "mean_difference": -0.99, "mean_absolute_difference_as_percent_of_the_mean_size": 41.6, "mean_absolute_difference_in_changes_between_members_as_percent_of_their_mean_size": 32.1}}}]}